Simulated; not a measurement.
{"formula": "Ba4ScRu3O12", "space_group": "R-3m", "property": "Bader charges", "method": {"name": "r²SCAN, with Bader's analysis of the density", "program": "our DFT code", "known_error": "In our tests on over 100 crystals, our DFT code's and VASP's mean charges of an element differed by 0.01 e in the median, and by about 0.3 e at most, in perchlorates, where our DFT code's match a calculation with all the electrons."}, "notes": ["Sites are numbered by element in the order of the structure's list, and are given only where an element's atoms differ by 0.05 e or more.", "A Bader charge is not an oxidation state: in a salt it's usually smaller, and in an alloy it also counts how the atoms share the space.", "Our own script averages the atoms' charges, and gives any maximum of the density on a bond between two like atoms of a non-metal or metalloid to those atoms.", "The remaining notes are on the crystal's structure and ground state.", "r²SCAN can choose the wrong magnetic order, or give one to a crystal that really has none."], "caution": "The crystal's structure or ground state is in some doubt; see the notes after the results.", "structure": {"cell": {"a": 5.81, "c": 28.569}, "sites": [["Ba", "6c", 0, 0, 0.1279], ["Ba", "6c", 0, 0, 0.2877], ["Sc", "3a", 0, 0, 0], ["Ru", "3b", 0, 0, 0.5], ["Ru", "6c", 0, 0, 0.4116], ["O", "18h", 0.1561, 0.8439, 0.4562], ["O", "18h", 0.162, 0.838, 0.6251]], "relaxed_in": "r²SCAN", "starting_structure": "a guess, made by putting other elements into another crystal's structure, and relaxing or resizing it with learned potentials"}, "values": {"mean_charges_e": {"Ba": 1.62, "Sc": 2.09, "Ru": 1.83, "O": -1.17}, "charges_of_unlike_sites_e": {"Ru1": 1.65, "Ru2": 1.92, "O1": -1.13, "O2": -1.22}, "mean_basin_volumes_Å3": {"Ba": 22.2, "Sc": 8.2, "Ru": 10.0, "O": 12.6}}, "ground_state": {"method": "r²SCAN", "program": "our DFT code", "energy_above_hull_meV_per_atom": 0, "magnetic_order": "antiferromagnetic", "kind_of_order_is_decided_in_this_method": false}, "notes_on_the_results": {"notes": ["The remaining notes are on the crystal's structure and ground state.", "The magnetic order is undecided, since the states that were compared may fill their orbitals differently.", "In its magnetic order, a distortion shifts atoms by up to 0.04 Å, which is averaged out in the structure that is given.", "Without a U, the gap in r²SCAN of a compound with moments on an open d shell can be several times too narrow.", "The ground state leaves out spin–orbit coupling, which is strong on Ru, and can change or remove the moments, and with them the order and any gap."]}, "run_times": {"this_property": ["Our DFT code, r²SCAN single point with Bader charges (40 atoms, 80 k-points, spin-polarised): 2.6 min on 16 vCPUs (AMD EPYC)."]}}